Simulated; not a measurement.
{"formula": "Ta3Al2", "space_group": "P4_132", "property": "Bader charges", "method": {"name": "r²SCAN, with Bader's analysis of the density", "program": "our DFT code", "known_error": "In our tests on over 100 crystals, our DFT code's and VASP's mean charges of an element differed by 0.01 e in the median, and by about 0.3 e at most, in perchlorates, where our DFT code's match a calculation with all the electrons."}, "notes": ["A Bader charge is not an oxidation state: in a salt it's usually smaller, and in an alloy it also counts how the atoms share the space.", "Our own script averages the atoms' charges, and gives any maximum of the density on a bond between two like atoms of a non-metal or metalloid to those atoms.", "Electrons between the atoms, as in an electride, count as an atom's unless the density has a maximum there.", "The values leave out spin–orbit coupling."], "caution": "The crystal's structure or ground state is in some doubt; see the notes after the results.", "structure": {"cell": {"a": 6.943}, "sites": [["Ta", "12d", 0.125, 0.2059, 0.4559], ["Al", "8c", 0.0658, 0.0658, 0.0658]], "relaxed_in": "r²SCAN", "starting_structure": "a guess, made by putting other elements into another crystal's structure, and relaxing or resizing it with learned potentials"}, "values": {"mean_charges_e": {"Ta": -0.07, "Al": 0.1}, "mean_basin_volumes_Å3": {"Ta": 19.1, "Al": 13.2}}, "ground_state": {"method": "r²SCAN", "program": "our DFT code", "energy_above_hull_meV_per_atom": 8, "magnetic_order": "none"}, "notes_on_the_results": {"notes": ["The remaining notes are on the crystal's structure and ground state.", "Learned potentials relaxed some other structures of this formula and put them higher, and DFT didn't calculate them, so one may still be lower."]}, "run_times": {"this_property": ["Our DFT code, r²SCAN single point with Bader charges (20 atoms, 256 k-points): 2.0 min on 4 vCPUs (AMD EPYC)."]}}